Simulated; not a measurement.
{"formula": "Sr13Si14O", "space_group": "C2/m", "property": "orbital make-up of the electronic states", "method": {"name": "r²SCAN, with Löwdin's projections of the states", "program": "our DFT code", "known_error": "In our tests on 61 crystals, our DFT code and VASP agreed within 0.05 eV on a centre and 1 point on a share nine times in ten, but another choice of orbitals often changes a share by 10 to 60% of itself, and typically moves a centre by 0.1 eV, or by 0.3 for an early metal's d and 0.7 for a metal's p."}, "notes": ["Our DFT code projects the states on free atoms' orbitals, made orthogonal by Löwdin's method, and our own script averages over energy, so counts and shares are approximate.", "A shell's centre is the mean energy of the middle 80% of its filled states, over all its element's atoms, and its marks are the means around their 10% and 90% points. Its count includes its share of the bonds, so a formally empty shell has one too.", "What a shell has below the lowest energy that is counted, as in the 2s bands of N, O and F, is left out, so its count can be short.", "Energies are from the Fermi level, and states are counted down to −12 eV. A shell may have gaps between its marks, so its centre is a mean and needn't be a level. Weight in a distant band can pull a mark far out, and the centre too.", "Densities of states are of both spins, and are converged to about 5%, except beside narrow peaks and in dips. Those at the Fermi level are averaged over about 0.1 eV, so beside a steep edge they take in its tail.", "The rest of the states lies in shells that aren't named, such as most elements' outer s, or in no orbital, as between the atoms. Most metals' empty p shells aren't projected on, so their neighbours' counts and shares take in part of that weight.", "The empty d shell of Sr is projected on for the shares, and not for the counts.", "The d shell of Sr is wide enough to take in part of the neighbours' states, so its weight at the Fermi level can be too high."], "structure": {"cell": {"a": 22.078, "b": 4.828, "c": 16.876, "beta": 125.16}, "sites": [["Sr", "2a", 0, 0, 0], ["Sr", "4i", 0.31, 0, 0.1115], ["Sr", "4i", 0.3097, 0, 0.3574], ["Sr", "4i", 0.3175, 0, 0.6091], ["Sr", "4i", 0.3484, 0, 0.8845], ["Sr", "4i", 0.4976, 0, 0.1491], ["Sr", "4i", 0.4983, 0, 0.38], ["Si", "4i", 0.0634, 0, 0.3096], ["Si", "4i", 0.0667, 0, 0.5505], ["Si", "4i", 0.0695, 0, 0.7902], ["Si", "4i", 0.1299, 0, 0.2376], ["Si", "4i", 0.1318, 0, 0.9608], ["Si", "4i", 0.1363, 0, 0.4833], ["Si", "4i", 0.1421, 0, 0.725], ["O", "2b", 0, 0.5, 0]], "relaxed_in": "r²SCAN", "starting_structure": "a guess, made by putting other elements into another crystal's structure, and relaxing or resizing it with learned potentials"}, "values": {"filled_shells": {"Si 3p": {"electrons_per_atom": 3.5, "centre_eV": -2.8, "lower_mark_eV": -6.7, "upper_mark_eV": -1.0}, "O 2p": {"electrons_per_atom": 5.4, "centre_eV": -4.09, "lower_mark_eV": -4.5, "upper_mark_eV": -3.2}}, "states_at_the_fermi_level_per_eV_per_atom": 0.35, "mean_states_per_eV_per_atom_in_ranges_from_the_fermi_level": {"−1.5 to 0 eV": 0.36, "−0.3 to 0 eV": 0.26, "0 to 0.3 eV": 0.37, "0 to 1.5 eV": 0.44}, "shares_at_the_fermi_level_percent": {"Sr 4d": 51, "Si 3p": 35, "the rest": 14}, "states_at_the_fermi_level_per_eV_per_atom_of_its_element": {"Sr 4d": 0.39, "Si 3p": 0.24, "O 2p": 0.018}}, "ground_state": {"method": "r²SCAN", "program": "our DFT code", "energy_above_hull_meV_per_atom": 6, "magnetic_order": "none"}, "notes_on_the_results": {"notes": ["Within 1.5 eV of the Fermi level the density of states, per eV and atom and averaged over about 0.1 eV, is highest (0.88) at −1.45 eV. It stays above half of that from −1.78 to −1.12 eV. Within 1.5 eV of the Fermi level it is lowest (0.15) at −0.65 eV."]}, "run_times": {"this_property": ["Our DFT code, r²SCAN single point with density of states, 2 runs (28 atoms, 8×8×8 k-mesh, 14×14×14 k-mesh for the density of states): 9.5 to 12 min each on 16 vCPUs (AMD EPYC).", "Of these, the runs added for the analysis of the shells (methods run: r²SCAN) used 2.5 vCPU-hours.", "Of these, the runs added for the analysis of the Fermi level (methods run: r²SCAN) used 3.1 vCPU-hours.", "A calculation may also rest on runs that weren't added for it."]}}